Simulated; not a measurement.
{"series": "added HBr (1/2 for each (1×1) cell), on bare (10-10) faces of the class: nitride", "what_changes": "the material, and with it the slab's cell and thickness", "about": "These values are gathered from the members' own records, and the series may have further members that aren't given here. A pair of members is compared in the methods that have both. The methods disagree on it if two put it in opposite orders, each by more than any stated margin, and it's otherwise too close to tell if one is within that margin. Signs are counted likewise. A percentage is null where the mean size is within the margin. Agreement between methods doesn't show that they're right.", "quantities": [{"quantity": "the mean energy of HBr(g) → HBr(surface, split or whole), in eV", "methods_and_checks": ["r²SCAN+rVV10, on the lowest structures that a search on learned potentials and DFT's relaxations found. A mean or a change counts from the starting surface. RPBE, rev-vdW-DF2 and HSE06 are single points on the r²SCAN+rVV10 structures and lattice, and of those only rev-vdW-DF2 has dispersion. The cell keeps the untreated lattice, so a modified layer can be strained. Energies have no zero-point, thermal or spin–orbit terms, and none is a barrier. These values haven't been checked against measurements."], "members": [{"member": "bare AlN(10-10), at 3.2 per nm²", "note": "The added atoms lie on the surface, and break none of its back bonds. Still whole: 0 of the 3 HBr.", "r²SCAN+rVV10": -3.58, "RPBE": -2.89, "rev-vdW-DF2": -3.32, "HSE06": -3.32}, {"member": "bare GaN(10-10), at 3.0 per nm²", "note": "The added atoms lie on the surface, and break none of its back bonds. Still whole: 0 of the 3 HBr.", "r²SCAN+rVV10": -3.35, "RPBE": -2.63, "rev-vdW-DF2": -3.07, "HSE06": -3.1}], "agreement": {"margin": 0.03, "all methods": {"on_each_member's_sign": {"agree": 2, "disagree": 0}, "on_each_pair's_order": {"agree": 1, "disagree": 0}}, "RPBE against r²SCAN+rVV10": {"on_each_member's_sign": {"agree": 2, "disagree": 0}, "on_each_pair's_order": {"agree": 1, "disagree": 0}, "mean_difference": 0.705, "mean_absolute_difference_as_percent_of_the_mean_size": 20.3, "mean_absolute_difference_in_changes_between_members_as_percent_of_their_mean_size": 13.0}, "rev-vdW-DF2 against r²SCAN+rVV10": {"on_each_member's_sign": {"agree": 2, "disagree": 0}, "on_each_pair's_order": {"agree": 1, "disagree": 0}, "mean_difference": 0.27, "mean_absolute_difference_as_percent_of_the_mean_size": 7.8, "mean_absolute_difference_in_changes_between_members_as_percent_of_their_mean_size": 8.7}, "HSE06 against r²SCAN+rVV10": {"on_each_member's_sign": {"agree": 2, "disagree": 0}, "on_each_pair's_order": {"agree": 1, "disagree": 0}, "mean_difference": 0.255, "mean_absolute_difference_as_percent_of_the_mean_size": 7.4, "mean_absolute_difference_in_changes_between_members_as_percent_of_their_mean_size": 4.3}}}, {"quantity": "the rise of the vacuum level over the slab's inside, in eV", "methods_and_checks": ["r²SCAN+rVV10, on the lowest structures that a search on learned potentials and DFT's relaxations found. A mean or a change counts from the starting surface. RPBE, rev-vdW-DF2 and HSE06 are single points on the r²SCAN+rVV10 structures and lattice, and of those only rev-vdW-DF2 has dispersion. The cell keeps the untreated lattice, so a modified layer can be strained. Energies have no zero-point, thermal or spin–orbit terms, and none is a barrier. These values haven't been checked against measurements."], "members": [{"member": "bare AlN(10-10), at 3.2 per nm²", "r²SCAN+rVV10": 1.09, "RPBE": 1.08, "rev-vdW-DF2": 0.98, "HSE06": 1.18}, {"member": "bare GaN(10-10), at 3.0 per nm²", "r²SCAN+rVV10": 0.99, "RPBE": 1.02, "rev-vdW-DF2": 0.88, "HSE06": 1.11}], "agreement": {"margin": 0.03, "all methods": {"on_each_member's_sign": {"agree": 2, "disagree": 0}, "on_each_pair's_order": {"agree": 1, "disagree": 0}}, "RPBE against r²SCAN+rVV10": {"on_each_member's_sign": {"agree": 2, "disagree": 0}, "on_each_pair's_order": {"agree": 1, "disagree": 0}, "mean_difference": 0.01, "mean_absolute_difference_as_percent_of_the_mean_size": 1.9, "mean_absolute_difference_in_changes_between_members_as_percent_of_their_mean_size": 40.0}, "rev-vdW-DF2 against r²SCAN+rVV10": {"on_each_member's_sign": {"agree": 2, "disagree": 0}, "on_each_pair's_order": {"agree": 1, "disagree": 0}, "mean_difference": -0.11, "mean_absolute_difference_as_percent_of_the_mean_size": 10.6, "mean_absolute_difference_in_changes_between_members_as_percent_of_their_mean_size": 0.0}, "HSE06 against r²SCAN+rVV10": {"on_each_member's_sign": {"agree": 2, "disagree": 0}, "on_each_pair's_order": {"agree": 1, "disagree": 0}, "mean_difference": 0.105, "mean_absolute_difference_as_percent_of_the_mean_size": 10.1, "mean_absolute_difference_in_changes_between_members_as_percent_of_their_mean_size": 30.0}}}]}